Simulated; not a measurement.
{"formula": "ScVSb", "space_group": "Pnma", "property": "altermagnetism and spin splitting", "method": {"name": "r²SCAN", "program": "dft", "known_error": "Its classing of a given order agreed with a second analysis for all 137 antiferromagnets in our tests, so it is as sure as the calculated order and structure."}, "notes": ["The values leave out spin–orbit coupling.", "The remaining notes are on the crystal's structure and ground state.", "r²SCAN's large moments on V made several metals' volumes over 5% too large in our tests."], "caution": "The crystal's structure or ground state is in some doubt; see the notes after the results.", "values": {"is_altermagnet": false, "largest_spin_moment_within_a_sphere_μB": 2.06, "best_other_order_less_best_altermagnet_meV_per_magnetic_atom": -256}, "structure": {"cell": {"a": 7.047, "b": 4.171, "c": 8.294}, "sites": [["Sc", "4c", 0.055, 0.25, 0.1702], ["V", "4c", 0.1115, 0.25, 0.5371], ["Sb", "4c", 0.2397, 0.25, 0.8551]], "relaxed_in": "r²SCAN", "starting_structure": "a guess, made by putting other elements into a known structure and scaling its cell"}, "ground_state": {"method": "r²SCAN", "program": "dft", "energy_above_hull_meV_per_atom": 104, "magnetic_order": "antiferromagnetic"}, "notes_on_the_results": {"notes": ["In the calculated order, spins are opposed in all of the V–V pairs at 2.68 Å. The real crystal's pattern can be another.", "It isn't an altermagnet, since an inversion takes one spin's atoms to the other's, which makes the two spins' bands the same at every k-point. Of the orders that were searched, the best altermagnet lies 256 meV per V higher. That compares the best order of each sort on the structure and k-points of the search's rougher runs, and so leaves out what each gains by relaxing.", "The remaining notes are on the crystal's structure and ground state.", "Only some starts reach its moments, and DFT often gives such a metal moments that the real one lacks, so this one's may not be real."]}}